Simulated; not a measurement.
{"property": "how strain changes a point defect's energies", "host": "zinc-blende InP", "formula": "InP", "defect": "Mn on a site of In", "symbol": "Mn_In", "method": "Plane-wave PAW DFT, in a supercell of 256 sites with one k-point away from Γ, Gaussian smearing of 0.01 eV and no symmetry, at 0 K and without vibrations, dispersion or spin–orbit coupling. Each charge starts from its own lowest site, structure and spin, which a search of many sites, rebonded shapes and random moves had found in r²SCAN and HSE06, without strain. HSE06 relaxed the atoms to 0.005 eV/Å without strain, and to 0.01 at each strain of the series. DD-r²SCAN and r²SCAN each moved the atoms again, without strain. Each method has its own lattice and elastic constants, and its cutoff's middle is 390 eV in HSE06, 570 eV in DD-r²SCAN and 570 eV in r²SCAN. DD-r²SCAN is a dielectric-dependent global hybrid on r²SCAN, whose 10.3% of exact exchange is the inverse of r²SCAN's optical permittivity. Each relaxed cell was searched for lower electronic states, with an open shell's net spin held. A strained one starts from the unstrained structure and magnetic order, so another form may come lower under strain. Dipoles come from the stress less the perfect supercell's, averaged over the defect's own symmetry. Charged formation energies have Kumagai and Oba's correction, with r²SCAN's static permittivity and its slope in the strain. Their dipoles take the band edge's own slope, in place of the program's estimated offset.", "known_error": "Against measurements, and as a share of their mean size, HSE06 missed the volumes of 12 dopants in Si, Ge, GaAs and diamond by 20% on average, the pressure shifts of 16 levels in Si, Ge, GaAs and InP by 19%, and the traceless dipoles of 6 defects in Si and diamond by 26%, with every clear sign right. Most of those levels' shifts are largely the band's own. No other host was checked, and so no oxide or nitride.", "definitions": "Strain and stress are positive in tension. The conventional cell's a lies along x and its b in the plane of x and y, and tensors are listed as xx, yy, zz, yz, xz and xy. The elastic dipole is minus the formation energy's slope in the strain, with the atoms' chemical potentials fixed. The relaxation volume is that energy's slope in the pressure, where 1 Å³ is 6.24 meV/GPa. It's the crystal's change of volume at a fixed number of sites. An atom's listed neighbours are only its nearest, and may leave out bonds that are over about a tenth longer. A charged defect's values depend on where its electrons go, and have the Fermi level tied to the valence band's top unless they name the conduction band. Where a strain splits either edge, dipoles and slopes take its mean, while the series takes the highest valence state and the lowest conduction one. Under biaxial strain the crystal is a film on the named plane with a free face, and under uniaxial stress a bar along the named direction with free sides, both by linear elasticity. Planes or directions that are alike in HSE06 are listed apart where another method tells them apart. They may be alike only by chance. Otherwise that method's state has less symmetry, or a slight distortion was averaged away in HSE06, and then which of them is singled out is arbitrary. Slopes are for the printed orientation under each equivalent plane or direction. The series takes at each sign the one that lowers the energy most, as if the defect could turn. Each charge is oriented and turned by itself, so the difference of two charges' printed slopes needn't be a level's.", "notes": ["In DD-r²SCAN and r²SCAN the dipole of the charge 0 has other axes than in HSE06, so that state has turned or taken another distortion.", "At a biaxial strain of +1% in HSE06, the charge 0 may have changed its form, as its energy is 17 meV lower than the stresses account for."], "host_crystal": {"space_group": "F-43m", "a_b_c_Å": {"DD-r²SCAN": [5.892, 5.892, 5.892], "r²SCAN": [5.907, 5.907, 5.907]}, "volume_per_atom_Å3": {"DD-r²SCAN": 25.57, "r²SCAN": 25.76}, "bulk_modulus_GPa": {"DD-r²SCAN": 71, "r²SCAN": 68}, "band_gap_eV": {"DD-r²SCAN": 1.53, "r²SCAN": 1.03}, "gap_under_pressure_meV_per_GPa": {"DD-r²SCAN": 87.6, "r²SCAN": 85.4}}, "states": [{"charge": 0, "net_spin_μB": 4, "elastic_dipole_eV": {"DD-r²SCAN": [-2.3, -6.3, -2.3, 0.0, 0.0, 0.0], "r²SCAN": [-3.0, -7.0, -3.0, 0.0, 0.0, 0.0]}, "relaxation_volume_Å3": {"DD-r²SCAN": -8.2, "r²SCAN": -10.2}}, {"charge": -1, "net_spin_μB": 5, "elastic_dipole_eV": {"DD-r²SCAN": [-2.9, -2.9, -2.9, 0.0, 0.0, 0.0], "r²SCAN": [0.0, 0.0, 0.0]}, "relaxation_volume_Å3": {"DD-r²SCAN": -6.5, "r²SCAN": -8.2}, "relaxation_volume_with_the_Fermi_level_at_the_conduction_band_Å3": {"DD-r²SCAN": -20.5, "r²SCAN": -21.9}}], "levels": [{"transition": "(0/-1)", "above_the_valence_band_eV": {"DD-r²SCAN": 0.23, "r²SCAN": 0.17}, "growth_of_its_distance_from_the_valence_band_meV_per_GPa": {"DD-r²SCAN": 10, "r²SCAN": 12}, "growth_of_its_distance_from_the_conduction_band_meV_per_GPa": {"DD-r²SCAN": 77, "r²SCAN": 73}}], "agreement_of_the_methods": "Each of the defect's volumes and slopes has 3 methods. Of the 15 that aren't close to zero, they differ on the sign of 3 (the biaxial slope for the charge 0 on (0 1 0), the uniaxial slope for the charge 0 on [1 1 0] and the uniaxial slope for the charge 0 on [1 0 -1]), and their range is a median 37% of the largest size. They agree on the order of the charges' volumes.", "run_times": ["HSE06 relaxation and search for lower states of the perfect supercell, in the DFT code (256 atoms): 72 s on one H200.", "HSE06 relaxation and search for lower states, in the DFT code, 3 runs (256 atoms): 75 to 247 s each on one H100.", "HSE06 relaxations and searches for lower states under strain of the perfect supercell, in the DFT code, 4 runs (256 atoms): 112 to 225 s each on one H200.", "HSE06 relaxations and searches for lower states under strain of the perfect supercell, in the DFT code (256 atoms): 220 s on one H100.", "HSE06 relaxations and searches for lower states under strain, in the DFT code, 2 runs (256 atoms): 547 to 866 s each on one H100.", "DD-r²SCAN relaxation and search for lower states of the perfect supercell, in the DFT code (256 atoms): 119 s on one H200.", "DD-r²SCAN relaxation and search for lower states, in the DFT code, 2 runs (256 atoms): 144 to 299 s each on one H100.", "r²SCAN relaxation and search for lower states of the perfect supercell, in the DFT code (256 atoms): 238 s on 32 vCPUs (AMD EPYC).", "r²SCAN relaxation and search for lower states, in the DFT code, 2 runs (256 atoms): 1,580 to 1,591 s each on 32 vCPUs (AMD EPYC 9755, Intel Xeon)."]}